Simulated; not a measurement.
{"material": "P4/ncc Sr₃SiO₅(101) on P2₁/m V₂O₅(001)", "family": "junctions of semiconductors and insulators", "design": {"substrate": "V2O5", "film": "Sr3SiO5", "fit": 1}, "method": "One abrupt interface between two stoichiometric slabs in vacuum, at 0 K, with the film strained to the substrate. Indices are on the axes of each space group's standard setting. Each crystal was relaxed beforehand in r²SCAN+rVV10 in VASP. The learned potential PET-MAD ranked its faces and endings, and with D3 chose the arrangement, and but for magnetic metals and some other magnets set the film's thinning and inner displacements and each slab's far face, which DFT holds as they are. r²SCAN+rVV10 in our DFT code (PAW, 480 eV, dipole correction) relaxed up to 6 Å on each side of the interface, and the same atoms of each slab alone, for up to three pairs of endings. The values are those of the pair with the highest work of separation less the cost of its two cuts, which is the potential's less what the bare slabs gain in DFT. Band edges are those of the unstrained bulk crystals in HSE06, plus any spin–orbit shift from r²SCAN in VASP, lined up by the atoms' potentials in each slab's middle, and followed to the interface along any field there.", "check_against_measurements": {"summary": "The valence offsets were compared with published measurements on 103 pairs, whatever face was measured, and the conduction offsets on 40, many of them derived from measured gaps. They were 0.91 and 0.93 eV off (root mean square). Half of the valence offsets were within 0.38 eV, but 19 missed by over 1 eV, and the worst by 3.9 eV. Sorted afterwards, those with a face that is said to be made neutral by a partly filled plane, or with a warning of a field, did no better than predicting no change, and those with a gap of over 6 eV were about 1.2 eV off. The work and the dipole are unchecked. About a fifth of the library was added after this comparison: most of its magnets, ordered alloys and semimetals, every crystal of over 24 atoms, and those with Pr, Nd or a noble gas.", "properties": {"valence offset": {"bar": "missed, with a mean error in a change of 0.92 eV, against a bar of 0.35 and 1.76 for predicting no change", "least_change_taken_as_resolved": "0.95 eV"}, "conduction offset": {"bar": "missed, with a mean error in a change of 0.70 eV, against a bar of 0.35 and 1.42 for predicting no change", "least_change_taken_as_resolved": "0.95 eV"}}}, "warnings": ["Only those faces of Sr₃SiO₅ that have small cells were tried, so it may have one of lower energy.", "Nothing tests how far the two crystals would react in time, or whether this interface could be grown. Other faces, endings or oxygen contents can give very different values."], "caution": "Some of these results are doubtful; see the notes after them.", "substrate": {"formula": "V2O5", "space_group": "P2_1/m", "lattice_lengths_A": [6.248, 3.549, 6.996], "face": "(001)", "cells_in_the_ending": 1, "outer_planes_before_relaxing": "O, VO at 1.5 Å, O₂ at 2.2 Å, V at 2.8 Å", "on_the_relaxed_bare_face": "each element's outermost atom lies at a depth of 0.0 Å for O and 1.5 Å for V", "hse06_gap_eV": 2.83, "r2scan_rvv10_gap_without_spin_orbit_coupling_eV": 1.75, "spin_orbit_coupling_included": false, "bare_ionisation_energy_eV": 9.77, "bare_electron_affinity_eV": 6.94}, "film": {"formula": "Sr3SiO5", "space_group": "P4/ncc", "lattice_lengths_A": [6.902, 6.902, 10.787], "face": "(101)", "cells_in_the_ending": 1, "outer_planes_before_relaxing": "O₂, O at 0.5 Å, Sr₂O at 1.2 Å, Sr₂Si₂O₂ at 1.6 Å (the cut goes through a plane of O₄, and leaves it partly filled, with O₂)", "on_the_relaxed_bare_face": "each element's outermost atom lies at a depth of 0.0 Å for O, 0.5 Å for Sr and 1.1 Å for Si", "note": "The lattice lengths are the unstrained crystal's, and the bare levels the strained film's.", "hse06_gap_eV": 5.61, "r2scan_rvv10_gap_without_spin_orbit_coupling_eV": 4.64, "spin_orbit_coupling_included": true, "bare_ionisation_energy_eV": 5.7, "bare_electron_affinity_eV": 0.09}, "fit": "1 cell of Sr₃SiO₅(101) on 4 of V₂O₅(001), with [010] along [010], in 88.7 Å² and 294 atoms; the film is strained by +2.8% and −2.4% in the plane and +0.2% along its normal", "values": {"valence_offset_eV": 1.66, "conduction_offset_eV": 4.44, "work_of_separation_J_per_m2": 1.07, "shortest_distance_across_A": 1.64, "interface_dipole_eV": -2.41, "alignment": "staggered (type II), with the lower conduction edge in V₂O₅ and the higher valence edge in Sr₃SiO₅"}, "standard_errors": {}, "definitions": {"valence_offset_eV": "The film's valence edge less the substrate's.", "conduction_offset_eV": "The film's conduction edge less the substrate's.", "work_of_separation_J_per_m2": "The energy to part the interface into two relaxed slabs, with the film still strained.", "shortest_distance_across_A": "The shortest distance between an atom of the substrate and one of the film.", "interface_dipole_eV": "How far joining raises the film's levels against the substrate's, from where a common vacuum level puts them."}, "search": ["the learned potential PET-MAD, with D3's dispersion, relaxed 32 placings of 2 pairs of endings, and has a work of separation of 1.25 J/m² for this one", "V₂O₅ ends, before relaxing and in one cell of its face, in O, VO at 1.5 Å, O₂ at 2.2 Å, V at 2.8 Å", "Sr₃SiO₅ ends, before relaxing and in one cell of its face, in O₂, O at 0.5 Å, Sr₂O at 1.2 Å, Sr₂Si₂O₂ at 1.6 Å (the cut goes through a plane of O₄, and leaves it partly filled, with O₂)"], "other_endings": ["in the same DFT with Sr₃SiO₅ ending in O₃, Sr₂O at 1.1 Å, Sr₂Si₂O₂ at 1.4 Å, Sr₂O at 1.8 Å (the cut goes through a plane of O₄, and leaves it partly filled, with O₃), which ranks 0.28 J/m² behind: valence offset +1.81 eV, conduction offset +4.58 eV, dipole −2.22 eV and work of separation 0.70 J/m², with a bare ionisation energy of 5.74 eV for Sr₃SiO₅ and O–O nearest across (its joined cell's furthest atom, of O, moved 1.13 Å; less sure, for a field in a slab, charge in r²SCAN's own bands and a rearranged bare slab)"], "bonding": "shortest distance across 1.64 Å (O–V, the film's atom first); contacts within 1.17 times their covalent radii and 0.7 Å of both atoms' shortest: O–V 1.1 per nm² at 1.64 Å, Sr–O 9.0 per nm² at 2.47–2.91 Å", "structure": {"cell_A": [[7.098, 0.0, 0.0], [0.0, 12.496, 0.0], [0.0, 0.0, 56.0]], "symbols": "O O V O O V O O V O O V O O O O V O O V O O V O O V O O O O V O O V O O V O O V O O O O V O O V O O V O O V O O O O V O O V O O V O O V O O O O V O O V O O V O O V O O O O V O O V O O V O O V O O O O V O O V O O V O O V O O O O V O O V O O V O O V O O O O V O O V O O V O O V O O O O V O O V O O V O O V O O O O V O O V O O V O O V O O O O O Sr Sr O O Sr Si Si Sr O O Sr Sr O O O O O O Sr Sr O O Sr Si Si Sr O O Sr Sr O O O O O O Sr Sr O O Sr Si Si Sr O O Sr Sr O O O O O O Sr Sr O O Sr Si Si Sr O O Sr Sr O O O O O O Sr Sr O O Sr Si Si Sr O O Sr Sr O O O O O O Sr Sr O O Sr Si Si Sr O O Sr Sr O O O O O O Sr Sr O O Sr Si Si Sr O O Sr Sr O O O", "substrate_atoms": 168, "positions_from_the_learned_potential_A": [[2.66, 1.88, 7.12], [2.66, 5.88, 8.5], [2.66, 1.48, 8.63], [0.89, 1.51, 9.24], [2.66, 3.38, 9.37], [2.66, 4.91, 9.92], [0.88, 5.21, 10.39], [2.66, 0.82, 10.87], [0.88, 1.13, 11.31], [0.89, 2.66, 11.84], [2.66, 4.53, 12.01], [0.88, 4.57, 12.62], [0.89, 0.15, 12.74], [2.66, 1.95, 14.11], [0.89, 4.15, 14.12], [2.66, 5.95, 15.5], [2.66, 1.55, 15.64], [0.89, 1.56, 16.24], [2.66, 3.43, 16.39], [2.66, 4.97, 16.93], [0.89, 5.29, 17.4], [2.66, 0.85, 17.84], [0.89, 1.16, 18.31], [0.89, 2.71, 18.84], [2.66, 4.58, 19.0], [0.89, 4.58, 19.6], [0.89, 0.19, 19.74], [2.66, 1.99, 21.11], [0.89, 4.18, 21.12], [2.68, 6.0, 22.45], [2.66, 1.63, 22.63], [0.89, 1.65, 23.22], [2.67, 3.53, 23.39], [2.68, 5.08, 23.86], [0.93, 5.28, 24.47], [2.64, 1.0, 24.96], [0.85, 1.35, 25.24], [0.89, 2.9, 25.73], [2.72, 4.65, 26.36], [0.98, 4.7, 26.65], [0.63, 0.5, 26.76], [0.8, 4.1, 28.17], [2.66, 8.13, 7.12], [2.66, 12.13, 8.5], [2.66, 7.73, 8.63], [0.89, 7.76, 9.24], [2.66, 9.63, 9.37], [2.66, 11.16, 9.92], [0.88, 11.46, 10.39], [2.66, 7.07, 10.87], [0.88, 7.38, 11.31], [0.89, 8.91, 11.84], [2.66, 10.78, 12.01], [0.88, 10.82, 12.62], [0.89, 6.4, 12.74], [2.66, 8.2, 14.11], [0.89, 10.4, 14.12], [2.66, 12.2, 15.5], [2.66, 7.8, 15.64], [0.89, 7.81, 16.24], [2.66, 9.67, 16.39], [2.66, 11.22, 16.93], [0.89, 11.54, 17.4], [2.66, 7.1, 17.84], [0.89, 7.41, 18.31], [0.89, 8.96, 18.84], [2.66, 10.83, 19.0], [0.89, 10.83, 19.6], [0.89, 6.44, 19.74], [2.66, 8.24, 21.11], [0.89, 10.43, 21.12], [2.69, 12.28, 22.54], [2.66, 7.91, 22.63], [0.91, 7.84, 23.24], [2.65, 9.75, 23.4], [2.66, 11.29, 23.95], [0.89, 11.66, 24.33], [2.68, 7.09, 24.87], [0.9, 7.46, 25.3], [0.95, 8.91, 25.84], [2.73, 10.97, 26.03], [1.64, 11.63, 27.29], [0.86, 6.44, 26.82], [0.88, 10.47, 28.16], [6.21, 1.88, 7.12], [6.21, 5.88, 8.5], [6.21, 1.48, 8.63], [4.43, 1.51, 9.24], [6.21, 3.38, 9.37], [6.21, 4.91, 9.92], [4.43, 5.21, 10.39], [6.21, 0.82, 10.87], [4.43, 1.13, 11.31], [4.43, 2.66, 11.84], [6.21, 4.53, 12.01], [4.43, 4.57, 12.62], [4.44, 0.15, 12.74], [6.21, 1.95, 14.11], [4.44, 4.15, 14.12], [6.21, 5.95, 15.5], [6.21, 1.55, 15.64], [4.44, 1.56, 16.24], [6.21, 3.43, 16.39], [6.21, 4.97, 16.93], [4.44, 5.29, 17.4], [6.21, 0.85, 17.84], [4.44, 1.16, 18.31], [4.44, 2.71, 18.84], [6.21, 4.58, 19.0], [4.44, 4.58, 19.6], [4.44, 0.19, 19.74], [6.21, 1.99, 21.11], [4.44, 4.18, 21.12], [6.23, 6.0, 22.54], [6.19, 1.57, 22.62], [4.41, 1.67, 23.27], [6.21, 3.51, 23.39], [6.22, 5.03, 23.94], [4.43, 5.3, 24.46], [6.19, 1.05, 24.8], [4.44, 1.32, 25.33], [4.44, 2.82, 25.98], [6.22, 4.67, 26.02], [4.58, 4.78, 26.68], [4.58, 0.28, 26.7], [4.77, 4.54, 28.28], [6.21, 8.13, 7.12], [6.21, 12.13, 8.5], [6.21, 7.73, 8.63], [4.43, 7.76, 9.24], [6.21, 9.63, 9.37], [6.21, 11.16, 9.92], [4.43, 11.46, 10.39], [6.21, 7.07, 10.87], [4.43, 7.38, 11.31], [4.43, 8.91, 11.84], [6.21, 10.78, 12.01], [4.43, 10.82, 12.62], [4.44, 6.4, 12.74], [6.21, 8.2, 14.11], [4.44, 10.4, 14.12], [6.21, 12.2, 15.5], [6.21, 7.8, 15.64], [4.44, 7.81, 16.24], [6.21, 9.67, 16.39], [6.21, 11.22, 16.93], [4.44, 11.54, 17.4], [6.21, 7.1, 17.84], [4.44, 7.41, 18.31], [4.44, 8.96, 18.84], [6.21, 10.83, 19.0], [4.44, 10.83, 19.6], [4.44, 6.44, 19.74], [6.21, 8.24, 21.11], [4.44, 10.43, 21.12], [6.17, 12.27, 22.52], [6.22, 7.87, 22.62], [4.44, 7.86, 23.22], [6.26, 9.72, 23.39], [6.28, 11.25, 23.96], [4.43, 11.58, 24.39], [6.21, 7.16, 24.87], [4.44, 7.5, 25.25], [4.39, 9.02, 25.74], [6.19, 10.87, 25.9], [4.62, 10.94, 26.5], [4.51, 6.58, 26.78], [4.58, 10.34, 28.04], [5.03, 11.2, 48.88], [6.24, 3.12, 48.52], [2.83, 8.83, 48.38], [2.92, 11.76, 48.33], [6.18, 5.65, 47.93], [0.41, 7.73, 47.84], [3.78, 1.69, 47.97], [5.24, 9.24, 47.7], [1.46, 8.98, 47.53], [4.87, 2.87, 47.65], [1.49, 2.75, 47.39], [0.74, 10.43, 47.52], [4.03, 4.3, 47.51], [2.78, 6.41, 47.2], [6.24, 12.49, 47.48], [5.48, 2.44, 46.17], [4.89, 6.94, 46.39], [1.93, 8.67, 45.97], [4.06, 11.27, 46.13], [1.26, 0.68, 46.28], [0.4, 4.93, 46.01], [3.57, 1.21, 45.14], [7.09, 7.47, 45.07], [2.18, 3.24, 45.01], [5.9, 9.64, 44.94], [4.78, 4.6, 44.82], [4.86, 10.9, 44.76], [1.39, 4.62, 44.72], [1.31, 10.85, 44.84], [2.44, 5.86, 44.69], [5.69, 12.23, 44.33], [3.55, 8.02, 44.31], [7.03, 1.77, 44.37], [3.79, 10.47, 43.61], [4.87, 2.67, 43.44], [0.63, 4.4, 43.29], [5.57, 6.69, 43.28], [1.33, 8.42, 43.14], [2.41, 0.63, 42.96], [2.65, 3.1, 42.2], [6.2, 9.33, 42.2], [0.59, 11.29, 42.2], [3.75, 5.27, 41.87], [4.88, 0.26, 41.91], [1.31, 0.21, 41.83], [4.86, 6.45, 41.83], [1.33, 6.41, 41.75], [0.2, 1.39, 41.78], [4.14, 7.87, 41.46], [2.65, 9.83, 41.46], [6.2, 3.56, 41.46], [5.96, 6.04, 40.69], [4.88, 10.74, 40.52], [2.02, 12.46, 40.37], [4.18, 2.26, 40.37], [1.32, 3.99, 40.22], [0.25, 8.69, 40.05], [3.55, 4.9, 39.28], [7.1, 11.16, 39.28], [2.06, 6.85, 39.29], [6.0, 0.83, 38.96], [4.87, 8.32, 39.0], [4.89, 2.02, 38.92], [1.34, 8.27, 38.91], [1.32, 1.97, 38.84], [2.46, 9.46, 38.87], [5.61, 3.43, 38.54], [3.55, 11.63, 38.55], [7.1, 5.39, 38.55], [3.79, 1.6, 37.78], [4.87, 6.3, 37.61], [0.63, 8.03, 37.46], [5.57, 10.32, 37.46], [1.33, 12.05, 37.31], [2.41, 4.26, 37.14], [2.65, 6.73, 36.37], [6.2, 0.47, 36.37], [0.59, 2.42, 36.37], [3.75, 8.9, 36.05], [4.88, 3.89, 36.08], [1.31, 3.84, 36.0], [4.86, 10.08, 36.01], [1.33, 10.04, 35.93], [0.2, 5.02, 35.96], [4.14, 11.5, 35.64], [2.65, 0.96, 35.64], [6.2, 7.2, 35.64], [5.96, 9.67, 34.87], [4.88, 1.87, 34.7], [2.02, 3.6, 34.55], [4.18, 5.89, 34.55], [1.31, 7.7, 34.61], [0.2, 12.28, 34.12], [3.52, 8.52, 33.45], [0.04, 2.31, 33.49], [2.2, 10.6, 33.59], [5.98, 4.43, 33.17], [4.77, 11.99, 33.11], [4.95, 5.69, 33.1], [1.4, 11.91, 33.05], [1.19, 5.68, 33.02], [2.37, 0.72, 33.0], [5.77, 7.08, 32.87], [3.61, 2.9, 32.75], [0.04, 9.1, 32.73], [3.96, 5.4, 31.83], [4.78, 9.6, 31.5], [0.85, 11.54, 31.55], [5.53, 1.57, 31.96], [1.34, 3.33, 31.45], [1.9, 7.78, 31.88], [2.79, 10.24, 30.09], [6.37, 3.86, 30.32], [0.51, 6.04, 30.44], [4.2, 12.29, 30.61], [5.11, 7.48, 30.33], [1.33, 7.47, 30.37], [4.99, 1.22, 30.45], [1.69, 1.2, 30.32], [0.24, 8.66, 30.15], [3.96, 2.47, 30.16], [2.66, 4.7, 29.8], [6.22, 10.94, 29.81], [6.35, 1.14, 29.57], [2.7, 7.4, 29.49], [2.57, 12.33, 28.45]], "relaxed_positions_A": [[2.66, 1.88, 7.12], [2.66, 5.88, 8.5], [2.66, 1.48, 8.63], [0.89, 1.51, 9.24], [2.66, 3.38, 9.37], [2.66, 4.91, 9.92], [0.88, 5.21, 10.39], [2.66, 0.82, 10.87], [0.88, 1.13, 11.31], [0.89, 2.66, 11.84], [2.66, 4.53, 12.01], [0.88, 4.57, 12.62], [0.89, 0.15, 12.74], [2.66, 1.95, 14.11], [0.89, 4.15, 14.12], [2.66, 5.95, 15.5], [2.66, 1.55, 15.64], [0.89, 1.56, 16.24], [2.66, 3.43, 16.39], [2.66, 4.97, 16.93], [0.89, 5.29, 17.4], [2.66, 0.85, 17.84], [0.89, 1.16, 18.31], [0.89, 2.71, 18.84], [2.66, 4.58, 19.0], [0.89, 4.58, 19.6], [0.89, 0.19, 19.74], [2.66, 1.99, 21.11], [0.89, 4.18, 21.12], [2.68, 6.0, 22.49], [2.66, 1.62, 22.63], [0.89, 1.64, 23.21], [2.67, 3.51, 23.38], [2.68, 5.06, 23.9], [0.91, 5.29, 24.44], [2.65, 0.97, 24.92], [0.85, 1.33, 25.24], [0.89, 2.88, 25.71], [2.71, 4.65, 26.17], [0.95, 4.69, 26.61], [0.69, 0.52, 26.77], [0.84, 4.11, 28.13], [2.66, 8.13, 7.12], [2.66, 12.13, 8.5], [2.66, 7.73, 8.63], [0.89, 7.76, 9.24], [2.66, 9.63, 9.37], [2.66, 11.16, 9.92], [0.88, 11.46, 10.39], [2.66, 7.07, 10.87], [0.88, 7.38, 11.31], [0.89, 8.91, 11.84], [2.66, 10.78, 12.01], [0.88, 10.82, 12.62], [0.89, 6.4, 12.74], [2.66, 8.2, 14.11], [0.89, 10.4, 14.12], [2.66, 12.2, 15.5], [2.66, 7.8, 15.64], [0.89, 7.81, 16.24], [2.66, 9.67, 16.39], [2.66, 11.22, 16.93], [0.89, 11.54, 17.4], [2.66, 7.1, 17.84], [0.89, 7.41, 18.31], [0.89, 8.96, 18.84], [2.66, 10.83, 19.0], [0.89, 10.83, 19.6], [0.89, 6.44, 19.74], [2.66, 8.24, 21.11], [0.89, 10.43, 21.12], [2.68, 12.27, 22.53], [2.66, 7.9, 22.63], [0.9, 7.85, 23.23], [2.65, 9.74, 23.4], [2.66, 11.29, 23.95], [0.89, 11.67, 24.35], [2.68, 7.1, 24.86], [0.89, 7.46, 25.29], [0.92, 8.92, 25.83], [2.74, 10.94, 26.03], [1.61, 11.58, 27.3], [0.86, 6.44, 26.8], [0.78, 10.42, 28.08], [6.21, 1.88, 7.12], [6.21, 5.88, 8.5], [6.21, 1.48, 8.63], [4.43, 1.51, 9.24], [6.21, 3.38, 9.37], [6.21, 4.91, 9.92], [4.43, 5.21, 10.39], [6.21, 0.82, 10.87], [4.43, 1.13, 11.31], [4.43, 2.66, 11.84], [6.21, 4.53, 12.01], [4.43, 4.57, 12.62], [4.44, 0.15, 12.74], [6.21, 1.95, 14.11], [4.44, 4.15, 14.12], [6.21, 5.95, 15.5], [6.21, 1.55, 15.64], [4.44, 1.56, 16.24], [6.21, 3.43, 16.39], [6.21, 4.97, 16.93], [4.44, 5.29, 17.4], [6.21, 0.85, 17.84], [4.44, 1.16, 18.31], [4.44, 2.71, 18.84], [6.21, 4.58, 19.0], [4.44, 4.58, 19.6], [4.44, 0.19, 19.74], [6.21, 1.99, 21.11], [4.44, 4.18, 21.12], [6.22, 6.01, 22.51], [6.19, 1.57, 22.62], [4.41, 1.66, 23.25], [6.2, 3.51, 23.38], [6.22, 5.03, 23.92], [4.44, 5.32, 24.44], [6.19, 1.02, 24.8], [4.43, 1.28, 25.33], [4.44, 2.79, 25.97], [6.22, 4.65, 25.99], [4.53, 4.72, 26.63], [4.54, 0.27, 26.71], [4.69, 4.48, 28.23], [6.21, 8.13, 7.12], [6.21, 12.13, 8.5], [6.21, 7.73, 8.63], [4.43, 7.76, 9.24], [6.21, 9.63, 9.37], [6.21, 11.16, 9.92], [4.43, 11.46, 10.39], [6.21, 7.07, 10.87], [4.43, 7.38, 11.31], [4.43, 8.91, 11.84], [6.21, 10.78, 12.01], [4.43, 10.82, 12.62], [4.44, 6.4, 12.74], [6.21, 8.2, 14.11], [4.44, 10.4, 14.12], [6.21, 12.2, 15.5], [6.21, 7.8, 15.64], [4.44, 7.81, 16.24], [6.21, 9.67, 16.39], [6.21, 11.22, 16.93], [4.44, 11.54, 17.4], [6.21, 7.1, 17.84], [4.44, 7.41, 18.31], [4.44, 8.96, 18.84], [6.21, 10.83, 19.0], [4.44, 10.83, 19.6], [4.44, 6.44, 19.74], [6.21, 8.24, 21.11], [4.44, 10.43, 21.12], [6.18, 12.27, 22.51], [6.22, 7.86, 22.62], [4.44, 7.86, 23.22], [6.25, 9.73, 23.39], [6.27, 11.25, 23.96], [4.43, 11.6, 24.38], [6.21, 7.15, 24.84], [4.44, 7.48, 25.27], [4.41, 9.01, 25.77], [6.18, 10.88, 25.89], [4.6, 10.91, 26.51], [4.49, 6.55, 26.76], [4.6, 10.34, 28.05], [5.05, 11.18, 48.89], [6.25, 3.1, 48.54], [2.85, 8.82, 48.4], [2.94, 11.75, 48.35], [6.2, 5.63, 47.94], [0.42, 7.71, 47.85], [3.8, 1.67, 47.99], [5.25, 9.23, 47.71], [1.48, 8.96, 47.55], [4.89, 2.85, 47.66], [1.5, 2.74, 47.4], [0.76, 10.42, 47.54], [4.05, 4.28, 47.52], [2.79, 6.4, 47.21], [6.26, 12.48, 47.5], [5.5, 2.43, 46.19], [4.91, 6.92, 46.4], [1.94, 8.65, 45.99], [4.08, 11.26, 46.15], [1.28, 0.66, 46.3], [0.42, 4.92, 46.02], [3.59, 1.19, 45.15], [7.1, 7.46, 45.08], [2.2, 3.22, 45.02], [5.92, 9.63, 44.96], [4.79, 4.59, 44.83], [4.88, 10.88, 44.78], [1.41, 4.61, 44.74], [1.33, 10.84, 44.85], [2.45, 5.85, 44.7], [5.71, 12.22, 44.35], [3.56, 8.01, 44.32], [7.05, 1.76, 44.39], [3.8, 10.45, 43.62], [4.89, 2.66, 43.45], [0.64, 4.39, 43.3], [5.59, 6.68, 43.3], [1.34, 8.41, 43.15], [2.42, 0.62, 42.98], [2.67, 3.09, 42.21], [6.22, 9.32, 42.21], [0.61, 11.28, 42.21], [3.76, 5.25, 41.88], [4.89, 0.24, 41.92], [1.32, 0.19, 41.84], [4.87, 6.44, 41.85], [1.35, 6.39, 41.76], [0.21, 1.38, 41.8], [4.15, 7.85, 41.47], [2.67, 9.81, 41.47], [6.22, 3.55, 41.48], [5.97, 6.02, 40.71], [4.9, 10.72, 40.54], [2.04, 12.45, 40.39], [4.19, 2.25, 40.38], [1.34, 3.98, 40.24], [0.26, 8.68, 40.07], [3.56, 4.88, 39.3], [7.11, 11.15, 39.29], [2.07, 6.84, 39.3], [6.01, 0.82, 38.97], [4.89, 8.31, 39.01], [4.9, 2.01, 38.93], [1.36, 8.26, 38.92], [1.34, 1.96, 38.85], [2.47, 9.44, 38.88], [5.63, 3.42, 38.56], [3.56, 11.61, 38.56], [7.11, 5.38, 38.56], [3.8, 1.59, 37.8], [4.89, 6.29, 37.62], [0.64, 8.02, 37.47], [5.59, 10.31, 37.47], [1.34, 12.04, 37.32], [2.42, 4.25, 37.15], [2.67, 6.72, 36.38], [6.22, 0.45, 36.39], [0.61, 2.41, 36.39], [3.76, 8.88, 36.06], [4.89, 3.87, 36.09], [1.32, 3.82, 36.01], [4.87, 10.07, 36.02], [1.35, 10.02, 35.94], [0.21, 5.01, 35.97], [4.15, 11.48, 35.65], [2.67, 0.95, 35.65], [6.22, 7.18, 35.65], [5.97, 9.65, 34.88], [4.9, 1.86, 34.71], [2.04, 3.58, 34.56], [4.19, 5.88, 34.56], [1.33, 7.69, 34.58], [0.21, 12.25, 34.1], [3.54, 8.51, 33.48], [0.04, 2.29, 33.53], [2.23, 10.59, 33.56], [5.99, 4.42, 33.16], [4.77, 12.0, 33.15], [4.97, 5.67, 33.11], [1.41, 11.9, 33.05], [1.2, 5.66, 33.04], [2.37, 0.72, 33.0], [5.79, 7.06, 32.87], [3.63, 2.89, 32.78], [0.06, 9.09, 32.77], [3.97, 5.39, 31.84], [4.8, 9.59, 31.51], [0.87, 11.53, 31.54], [5.56, 1.57, 31.95], [1.34, 3.34, 31.45], [1.94, 7.77, 31.89], [2.78, 10.22, 30.18], [6.37, 3.86, 30.37], [0.51, 6.04, 30.43], [4.21, 12.29, 30.61], [5.13, 7.47, 30.36], [1.35, 7.46, 30.38], [5.01, 1.21, 30.44], [1.71, 1.19, 30.35], [0.28, 8.67, 30.16], [3.97, 2.47, 30.16], [2.66, 4.68, 29.84], [6.23, 10.94, 29.85], [6.36, 1.14, 29.55], [2.71, 7.38, 29.48], [2.51, 12.22, 28.51]], "largest_force_eV_per_A": 0.053}, "notes_on_the_results": {"warnings": ["The slab of Sr₃SiO₅ carries a field, by which its levels are put 0.30 eV higher at the interface than in its middle. The values are less sure for that.", "Sr₃SiO₅'s bare levels, and so the dipole, are those of its partly filled plane, and may be far from a real surface's. So may the line-up, where the crystals hardly bond.", "The joined cell has rearranged, moving an atom of V in V₂O₅ by 1.2 Å and an atom of O in Sr₃SiO₅ by 1.5 Å, and another search could end elsewhere."]}, "run_times": ["structure search with the learned potential PET-MAD and D3 (294 atoms): 1,407 s on 16 vCPUs (AMD EPYC).", "r²SCAN+rVV10 potentials and edges of a bulk crystal in our DFT code, 2 runs (14 to 36 atoms): 6 to 10 s each on 16 vCPUs (AMD EPYC).", "HSE06 band edges of a bulk crystal in our DFT code (14 atoms): 11 s on 16 vCPUs (AMD EPYC).", "HSE06 band edges of a bulk crystal in our DFT code (36 atoms): 8 s on 60 vCPUs (AMD EPYC).", "r²SCAN+rVV10 relaxation of a slab in our DFT code, 5 runs (126 to 294 atoms): 89 to 1,421 s each on 16 vCPUs (AMD EPYC, Intel Xeon).", "r²SCAN+rVV10 single point of a slab in our DFT code, 2 runs (294 atoms): 278 to 562 s each on 60 vCPUs (AMD EPYC).", "r²SCAN+rVV10 single point of a slab in our DFT code, 3 runs (126 to 168 atoms): 68 to 183 s each on 16 vCPUs (AMD EPYC, Intel Xeon)."]}